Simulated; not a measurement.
{"series": "Tensile strength of grain boundaries of Au (fcc) with Pb", "what_changes": "the boundary, and with it the coverage", "about": "These values are gathered from the members' own records, and the series may have further members that aren't given here. A pair of members is compared in the methods that have both. The methods disagree on it if two put it in opposite orders, each by more than any stated margin, and it's otherwise too close to tell if one is within that margin. Signs are counted likewise. A percentage is null where the mean size is within the margin. Agreement between methods doesn't show that they're right.", "quantities": [{"quantity": "the ideal tensile strength, in GPa", "methods_and_checks": ["Plane-wave PAW DFT in VASP 6.6.1 (our patched build, which its runs name), at 0 K, without vibrations or spin–orbit coupling. A periodic bicrystal is stretched along its boundaries' normal, with its width held at the bulk's and no shear strain, and its atoms are relaxed at each step. The strength is the highest normal stress on that path. r²SCAN, PBEsol and RPBE each have a path of their own, on their own lattice and with their own random shaking. The cell is too small for a crack or a dislocation to start locally, so this is an ideal strength, far above a real one. In our tests, other shaking and a finer k-mesh changed 15 strengths of six boundaries by a median 2%, but one by over 10% (Cu with Bi), and moved Cu's stresses before the peak by up to 9% of its strength, and Al's by about 5%. Merely rerunning an Ir boundary that rearranges changed its strength by up to 12%. Doubling the cell's narrow side lowered the strength of Mo's Σ5 (310) by 11%, and made the Σ3 (111) of Mo and W give way sooner too, but didn't change that of NiAl's Σ5 (310). A second code, our DFT code, with the unstretched cell's height and shear relaxed, gave seven r²SCAN strengths from 5% lower to 0.5% higher. This sort passed its lab check, of the sign of a guest's effect in metals, but with no margin. By the median of two or three boundaries, r²SCAN had the right sign for 36 of 37 pairs of guest and metal that mechanical tests find embrittled, and for 4 of 6 that they find strengthened. Three of those six changes are within 2% of zero, and it wrongly has Th weaken Ir by about 30%. Two more pairs had too few values. Most of the measurements are loose, and the strengths' sizes are unchecked."], "members": [{"member": "Σ7 (321)[-111] symmetric tilt boundary, at 3.1 atoms per nm²", "note": "In r²SCAN and RPBE, the boundary with Pb left its starting form before its highest stress, as neighbours slid by over 1 Å, so that is a rearranged structure's. In PBEsol, the boundary with Pb gave way in part before its highest stress, so that is a rearranged structure's, and may depend much on the steps and the shaking.", "r²SCAN": 7.0, "PBEsol": 9.8, "RPBE": 5.1}, {"member": "Σ9 (221)[1-10] symmetric tilt boundary, at 2.0 atoms per nm²", "note": "In r²SCAN, the boundary with Pb left its starting form before its highest stress, as neighbours slid by over 1 Å, so that is a rearranged structure's. In PBEsol and RPBE, the boundary with Pb gave way in part before its highest stress, so that is a rearranged structure's, and may depend much on the steps and the shaking.", "r²SCAN": 8.0, "PBEsol": 9.8, "RPBE": 4.6}], "agreement": {"margin": 0.5, "all methods": {"on_each_member's_sign": {"agree": 2, "disagree": 0}, "on_each_pair's_order": {"agree": 0, "disagree": 0, "too_close_to_tell": 1}}, "PBEsol against r²SCAN": {"on_each_member's_sign": {"agree": 2, "disagree": 0}, "on_each_pair's_order": {"agree": 0, "disagree": 0, "too_close_to_tell": 1}, "mean_difference": 2.3, "mean_absolute_difference_as_percent_of_the_mean_size": 30.7, "mean_absolute_difference_in_changes_between_members_as_percent_of_their_mean_size": 100.0}, "RPBE against r²SCAN": {"on_each_member's_sign": {"agree": 2, "disagree": 0}, "on_each_pair's_order": {"agree": 0, "disagree": 0, "too_close_to_tell": 1}, "mean_difference": -2.65, "mean_absolute_difference_as_percent_of_the_mean_size": 35.3, "mean_absolute_difference_in_changes_between_members_as_percent_of_their_mean_size": 150.0}}}, {"quantity": "its change from that of the clean boundary, in per cent", "methods_and_checks": ["Plane-wave PAW DFT in VASP 6.6.1 (our patched build, which its runs name), at 0 K, without vibrations or spin–orbit coupling. A periodic bicrystal is stretched along its boundaries' normal, with its width held at the bulk's and no shear strain, and its atoms are relaxed at each step. The strength is the highest normal stress on that path. r²SCAN, PBEsol and RPBE each have a path of their own, on their own lattice and with their own random shaking. The cell is too small for a crack or a dislocation to start locally, so this is an ideal strength, far above a real one. In our tests, other shaking and a finer k-mesh changed 15 strengths of six boundaries by a median 2%, but one by over 10% (Cu with Bi), and moved Cu's stresses before the peak by up to 9% of its strength, and Al's by about 5%. Merely rerunning an Ir boundary that rearranges changed its strength by up to 12%. Doubling the cell's narrow side lowered the strength of Mo's Σ5 (310) by 11%, and made the Σ3 (111) of Mo and W give way sooner too, but didn't change that of NiAl's Σ5 (310). A second code, our DFT code, with the unstretched cell's height and shear relaxed, gave seven r²SCAN strengths from 5% lower to 0.5% higher. This sort passed its lab check, of the sign of a guest's effect in metals, but with no margin. By the median of two or three boundaries, r²SCAN had the right sign for 36 of 37 pairs of guest and metal that mechanical tests find embrittled, and for 4 of 6 that they find strengthened. Three of those six changes are within 2% of zero, and it wrongly has Th weaken Ir by about 30%. Two more pairs had too few values. Most of the measurements are loose, and the strengths' sizes are unchecked."], "members": [{"member": "Σ7 (321)[-111] symmetric tilt boundary, at 3.1 atoms per nm²", "note": "In r²SCAN and RPBE, the boundary with Pb left its starting form before its highest stress, as neighbours slid by over 1 Å, so that is a rearranged structure's. In PBEsol, the boundary with Pb gave way in part before its highest stress, so that is a rearranged structure's, and may depend much on the steps and the shaking.", "r²SCAN": -32.2, "PBEsol": -23.2, "RPBE": -29.1}, {"member": "Σ9 (221)[1-10] symmetric tilt boundary, at 2.0 atoms per nm²", "note": "In r²SCAN, the boundary with Pb left its starting form before its highest stress, as neighbours slid by over 1 Å, so that is a rearranged structure's. In PBEsol and RPBE, the boundary with Pb gave way in part before its highest stress, so that is a rearranged structure's, and may depend much on the steps and the shaking.", "r²SCAN": -3.7, "PBEsol": -30.4, "RPBE": -18.0}], "agreement": {"margin": 10.0, "all methods": {"on_each_member's_sign": {"agree": 1, "disagree": 0, "too_close_to_tell": 1}, "on_each_pair's_order": {"agree": 0, "disagree": 0, "too_close_to_tell": 1}}, "PBEsol against r²SCAN": {"on_each_member's_sign": {"agree": 1, "disagree": 0, "too_close_to_tell": 1}, "on_each_pair's_order": {"agree": 0, "disagree": 0, "too_close_to_tell": 1}, "mean_difference": -8.85, "mean_absolute_difference_as_percent_of_the_mean_size": 99.4, "mean_absolute_difference_in_changes_between_members_as_percent_of_their_mean_size": 125.3}, "RPBE against r²SCAN": {"on_each_member's_sign": {"agree": 1, "disagree": 0, "too_close_to_tell": 1}, "on_each_pair's_order": {"agree": 1, "disagree": 0}, "mean_difference": -5.6, "mean_absolute_difference_as_percent_of_the_mean_size": 48.5, "mean_absolute_difference_in_changes_between_members_as_percent_of_their_mean_size": 61.1}}}]}